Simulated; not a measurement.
{"series": "Interstitials at the 1/2⟨110⟩ 60° dislocation in Pt", "what_changes": "the defect", "about": "These values are gathered from the members' own records, and the series may have further members that aren't given here. A pair of members is compared in the methods that have both. The methods disagree on it if two put it in opposite orders, each by more than any stated margin, and it's otherwise too close to tell if one is within that margin. Signs are counted likewise. A percentage is null where the mean size is within the margin. Agreement between methods doesn't show that they're right.", "quantities": [{"quantity": "the binding energy at the best place found, in eV (positive for attraction)", "methods_and_checks": ["Plane-wave PAW DFT, on periodic arrays of dislocations 1 to 4 nm apart. PBEsol relaxed the structures, or RPBE those of Fe, Co and Ni, and the other methods are single points. This kind of calculation narrowly missed its check against measurements. r²SCAN gave 9 of 13 bindings within a factor of 1.5 (median error 18%), while H in Al, N in Fe, O in Ta and Ag in Al were 36 to 70% too weak. Differences between like cases had 13 of 16 signs right, but a median error of 53%, where 50% was allowed. That covers only the hosts Al, Fe, Ni, Cu, Ag, Ta and W."], "members": [{"member": "H"}, {"member": "He"}, {"member": "B", "RPBE": 0.7}, {"member": "C"}, {"member": "N"}, {"member": "O"}, {"member": "F"}, {"member": "S", "RPBE": 3.0}, {"member": "Cl"}, {"member": "Pt", "note": "Its record lists doubts."}]}]}